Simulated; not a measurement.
{"formula": "K2PS5", "space_group": "P-1", "property": "effective masses", "method": {"name": "r²SCAN+rVV10 without spin–orbit coupling or phonons, as the bare bands' conductivity masses, averaged over each edge's carriers at 300 K", "program": "The DFT code and BoltzTraP2 26.3.1", "known_error": "In our tests against HSE06 with spin–orbit coupling, r²SCAN's mean masses were 8% off for the electrons of 12 semiconductors and 13% off for the holes of nine, which were mostly too light."}, "notes": ["A carrier's mass is the harmonic mean over directions.", "The distance to the next band is the least at one k-point, among the states within 0.1 eV of the edge.", "Coordinates of k are in the reciprocal axes of the conventional cell.", "The remaining notes are on the crystal's structure and ground state.", "The gap in r²SCAN+rVV10 is typically 20 to 30% too narrow, by our tests."], "values": {"electron_mass_mₑ": 2.6, "electron_masses_by_direction_mₑ": {"at 4° from a": 0.98, "at 13° from [01−1]": 15, "at 11° from [011]": 18}, "electron_density_of_states_mass_mₑ": 4.8, "effective_density_of_conduction_states_at_300_K_per_cm3": 2.7e+20, "conduction_bottom_at": "zone-boundary point k = (0, 0, 0.5)", "distance_to_the_next_conduction_band_eV": 0.5, "hole_mass_mₑ": 1.9, "hole_masses_by_direction_mₑ": {"at 11° from [1−1−1]": 1.5, "at 24° from the normal to the ac plane": 1.6, "at 21° from a": 3.8}, "hole_density_of_states_mass_mₑ": 1.9, "effective_density_of_valence_states_at_300_K_per_cm3": 6.4e+19, "valence_top_at": "zone-boundary point k = (0, 0, 0.5)", "distance_to_the_next_valence_band_eV": 0.11}, "structure": {"cell": {"a": 6.747, "b": 6.804, "c": 9.197, "alpha": 88.17, "beta": 87.66, "gamma": 84.27}, "sites": [["K", "2i", 0.2034, 0.361, 0.3719], ["K", "2i", 0.2361, 0.7808, 0.9798], ["P", "2i", 0.2325, 0.3011, 0.7887], ["S", "2i", 0.0016, 0.1851, 0.7059], ["S", "2i", 0.2408, 0.2896, 0.0085], ["S", "2i", 0.2946, 0.5523, 0.6851], ["S", "2i", 0.4067, 0.905, 0.4475], ["S", "2i", 0.4919, 0.0839, 0.7618]], "relaxed_in": "r²SCAN+rVV10", "starting_structure": "a guess, made by putting other elements into another crystal's structure, and relaxing or resizing it with learned potentials"}, "ground_state": {"method": "r²SCAN+rVV10", "program": "dft", "energy_above_hull_meV_per_atom": 0, "magnetic_order": "none"}, "run_times": {"this_property": ["r²SCAN+rVV10 single point with band energies, 5 runs (16 atoms, 24 k-points): from 19 s (bands at 71 k-points) to 38 s (bands at 320 k-points) on 16 vCPUs (Intel Xeon), summing to 2.2 min.", "r²SCAN+rVV10 single point with band energies (16 atoms, 24 k-points, bands at 1 k-point): 10 s on 4 vCPUs (Intel Xeon).", "BoltzTraP2, band interpolation and Boltzmann transport (16 atoms, 5 bands, 597 irreducible k-points): 6 s on 4 vCPUs (AMD EPYC).", "Together these used 37 vCPU-minutes."]}}